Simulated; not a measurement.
{"title": "Diffusion of Ar through C49 TiSi₂, as an interstitial", "series": ["Ar in silicides, between the sites", "Light impurities in C49 TiSi₂, between the sites"], "method": "Plane-wave PAW DFT in VASP 6.6.1, in a neutral periodic cell of the ideal crystal, of fixed size, with no spin–orbit coupling. The supercells have no spin, though PBEsol tested the guest's main structures for a moment. The learned potentials PET-OMat-S 1.0 and PET-MAD-S 1.6 proposed structures and shaped the optimiser's steps, and give none of the values. r²SCAN relaxed them with quicker settings: a coarse 2×2×2 k-mesh, a smearing of 0.2 eV, a cutoff of 400 eV, and softer PAW datasets, some with fewer semicore shells. Those also gave the guest's force constants, by central differences with the host held still. Its final energies are single points at 500 eV, with the recommended or harder datasets, on a 5×5×5 mesh in the coarse mesh's density (Harris's energy), extrapolated from a smearing of 0.1 eV to none. For those each structure was given any symmetry that it had within 0.1 Å, and stretched to those datasets' lattice, which was relaxed at 800 eV. r²SCAN+rVV10, PBEsol and RPBE gave single points at those structures on the coarse mesh, stretched to each one's own lattice (for r²SCAN+rVV10 only to first order, by the pressure), and take r²SCAN's correction for the mesh and its force constants. Each relaxed its own gases and elements.", "search": "Between them the potentials found 36 forms and tried 179 paths. r²SCAN's runs on those that could matter numbered 121 for single points, 6 for relaxations and 12 for searches for saddles. Each new saddle that converged was followed down to its ends. Twenty random cases were searched again, harder and from another seed but with the same potentials. They gave no path that was over 0.02 eV (1%) lower. The guest may push out a host atom that stays near, but the crystal has no other defect. In a real film, grain boundaries are often much faster than the lattice.", "definitions": "A migration barrier is the highest saddle of the lowest path found on which the guest can travel without end in those directions, over its lowest form. Directions are on the conventional cell's three axes. The diffusivity is a lone interstitial's, from harmonic transition-state theory for each hop found, summed over the crystal's network of them. It counts only the guest's own vibrations, and leaves out the host's, tunnelling, recrossing, expansion, melting and changes of phase. The theory fails where a barrier is under a few kT, and an error of 0.1 eV is 0.75 decades at 400 °C. The activation energy and D₀ are those of the tangent to ln D against 1/kT. The permeability is the interstitials' steady flux times a film's thickness, with 1 bar of each named gas on one side and no guest on the other. It assumes a dilute solution, surfaces in equilibrium with the gases, and that no compound of the guest forms, so under a reactive gas it's only a coefficient, to be scaled down to the guest's real activity. A relaxation volume is the defect's swelling of the crystal at a fixed shape: the rise in the cell's pressure times its volume, over the bulk modulus for an even scaling of the perfect crystal. A free crystal's can differ much where the crystal is anisotropic or its atoms shift under pressure, and a small one even in sign. The strain energy is roughly what the even swelling would release, and hasn't been taken off.", "known_errors": "We found no sound measurement for this sort of guest and host, so these values are unchecked. In tests, a still finer mesh moved barriers by up to 0.04 eV (3%) in eight cases, harder datasets at 600 eV by up to 0.01 eV (1%) in six, and a self-consistent density by as much in five. The fine mesh's own correction can be 0.2 eV (about 10%), so the path that the coarse one chose may not be quite the lowest. The cell's size wasn't tested. Relaxation volumes come from the coarse mesh, and were up to 12% off for five interstitials, and probably about 20% for copper's vacancy, though one doubtful test gave 50%. A hop that seemed to lie well under the highest had only one single point, which can miss its top.", "doubts": ["Some of these results are doubtful; see the notes after them."], "host": {"name": "C49 TiSi₂", "structure": "ZrSi₂ type (C49)", "space_group": "Cmcm (63)", "r²SCAN lattice constants, Å": [3.53, 13.537, 3.567], "r²SCAN bulk modulus, under a uniform stretch with no relaxation, GPa": 145, "supercell": "120 sites, about 13 Å or more from their images", "formation energy, eV per atom": {"r²SCAN": -0.54, "r²SCAN+rVV10": -0.57, "PBEsol": -0.67, "RPBE": -0.52}, "r²SCAN mean Bader charges, e": {"Ti": 1.23, "Si": -0.61}}, "traps": "In r²SCAN, the Si vacancy binds this guest by 4.58 eV. In r²SCAN, the Ti vacancy binds this guest by 4.16 eV. With vacancies in equilibrium, r²SCAN has at most about 10^-29 of the guests as interstitials at 400 °C. So a measured diffusivity would be that much lower, unless the guest moves faster with vacancies, which wasn't calculated. Such traps lower the effective diffusivity, but not the steady permeation by interstitials.", "values": {"migration barrier along [0 0 1], eV": {"static": {"r²SCAN": 0.9, "r²SCAN+rVV10": 0.93, "PBEsol": 0.97, "RPBE": 0.81}, "with zero-point energies": {"r²SCAN": 0.88, "r²SCAN+rVV10": 0.91, "PBEsol": 0.95, "RPBE": 0.79}}, "migration barrier within the (0 1 0) plane, eV": {"static": {"r²SCAN": 1.01, "r²SCAN+rVV10": 1.04, "PBEsol": 0.99, "RPBE": 0.92}, "with zero-point energies": {"r²SCAN": 0.99, "r²SCAN+rVV10": 1.03, "PBEsol": 0.98, "RPBE": 0.9}}, "migration barrier in all three dimensions, eV": {"static": {"r²SCAN": 2.07, "r²SCAN+rVV10": 2.04, "PBEsol": 1.67, "RPBE": 1.88}, "with zero-point energies": {"r²SCAN": 2.07, "r²SCAN+rVV10": 2.04, "PBEsol": 1.67, "RPBE": 1.88}}, "agreement": "r²SCAN, r²SCAN+rVV10, PBEsol and RPBE put the lowest static barrier from 0.81 to 0.97 eV, a spread of 18% of r²SCAN's value.", "diffusivity in the fastest direction": {"direction, in r²SCAN at 400 °C": "along [0 0 1]", "log₁₀ D, with D in m²/s": {"100 °C": {"r²SCAN": -19.0, "r²SCAN+rVV10": -19.5, "PBEsol": -20.0, "RPBE": -17.9}, "400 °C": {"r²SCAN": -13.7, "r²SCAN+rVV10": -13.9, "PBEsol": -14.1, "RPBE": -13.1}, "800 °C": {"r²SCAN": -11.2, "r²SCAN+rVV10": -11.4, "PBEsol": -11.4, "RPBE": -10.9}}, "activation energy at 400 °C, eV": {"r²SCAN": 0.88, "r²SCAN+rVV10": 0.92, "PBEsol": 0.97, "RPBE": 0.8}, "log₁₀ D₀ at 400 °C, with D₀ in m²/s": {"r²SCAN": -7.1, "r²SCAN+rVV10": -7.1, "PBEsol": -6.9, "RPBE": -7.1}}, "diffusivity in the slowest direction": {"direction, in r²SCAN at 400 °C": "along [0 1 0]", "log₁₀ D, with D in m²/s": {"100 °C": {"r²SCAN": -34.6, "r²SCAN+rVV10": -34.1, "PBEsol": -29.1, "RPBE": -32.0}, "400 °C": {"r²SCAN": -22.2, "r²SCAN+rVV10": -21.9, "PBEsol": -19.1, "RPBE": -20.8}, "800 °C": {"r²SCAN": -16.5, "r²SCAN+rVV10": -16.4, "PBEsol": -14.6, "RPBE": -15.7}}, "activation energy at 400 °C, eV": {"r²SCAN": 2.04, "r²SCAN+rVV10": 2.01, "PBEsol": 1.65, "RPBE": 1.85}, "log₁₀ D₀ at 400 °C, with D₀ in m²/s": {"r²SCAN": -6.9, "r²SCAN+rVV10": -6.9, "PBEsol": -6.8, "RPBE": -7.0}}, "log₁₀ of the permeability in the fastest direction, in atoms m⁻¹ s⁻¹": {"under Ar": {"100 °C": {"r²SCAN": -143.4, "r²SCAN+rVV10": -142.9, "PBEsol": -141.5, "RPBE": -140.8}, "400 °C": {"r²SCAN": -72.9, "r²SCAN+rVV10": -72.6, "PBEsol": -71.8, "RPBE": -71.4}, "800 °C": {"r²SCAN": -40.2, "r²SCAN+rVV10": -40.0, "PBEsol": -39.4, "RPBE": -39.2}}}}, "the lowest form, in r²SCAN": {"form": "The guest lies 0.77 Å from the nearest site, which is one of Si. Site with no atom of its own within 0.7 Å: Si (0.8 Å from the guest). An atom of Si (2.5 Å from the guest) lies off the sites, or shares one.", "guest's nearest atoms' distances, Å": {"Ti": [2.3, 2.43], "Si": [2.54, 2.71, 2.71, 2.73, 2.73, 2.96, 2.96]}, "guest's Bader charge, e": -0.3, "guest's Bader volume, Å³": 14.4, "quanta of the guest's vibrations, meV": [26, 31, 47], "relaxation volume, Å³": 32.4, "strain energy of the fixed cell, eV": 0.28, "atoms around the guest (x y z from it, Å)": "Ti 0.00 -1.38 1.85; Ti 0.00 -1.24 -2.09; Si 0.00 1.65 -1.94; Si -1.89 0.83 1.75; Si 1.89 0.83 1.75; Si -1.82 -2.03 -0.15; Si 1.82 -2.03 -0.15; Si -2.05 0.73 -2.01; Si 2.05 0.73 -2.01; Ti 1.77 2.79 -0.24; Ti -1.77 2.79 -0.24; Si 0.00 0.78 3.37"}, "the highest saddle for travel along [0 0 1], in r²SCAN": {"on a hop in which": "an atom of Si moves 1.59 Å and the guest moves 1.29 Å", "form": "The guest lies 0.92 Å from the nearest site, which is one of Si. Sites with no atom of their own within 0.7 Å: Si (0.9 Å from the guest), Si (1.6 Å from the guest). An atom of Si (2.6 Å from the guest) lies off the sites, or shares one. An atom of Si (2.6 Å from the guest) lies off the sites, or shares one.", "guest's nearest atoms' distances, Å": {"Ti": [2.43, 2.64], "Si": [2.55, 2.59, 2.77, 2.9, 2.93, 2.99, 3.03, 3.06]}, "guest's Bader charge, e": -0.27, "guest's Bader volume, Å³": 15.1, "quanta of the guest's vibrations, meV": [21, 28, 37], "relaxation volume, Å³": 35.0, "strain energy of the fixed cell, eV": 0.32, "atoms around the guest (x y z from it, Å)": "Ti 1.21 -2.01 -0.63; Si 2.16 -0.46 1.27; Si -2.36 0.87 -0.61; Ti -0.83 2.19 1.21; Si 1.13 0.09 -2.53; Si -2.50 0.04 1.48; Si -0.69 -2.58 1.21; Si 1.05 2.74 -0.60; Si 2.92 0.14 -0.80; Si -0.62 0.11 2.99; Ti -2.55 -1.86 -0.59; Ti -0.75 2.12 -2.42; Si -0.69 -2.44 -2.37"}, "the highest saddle for travel in all three dimensions, in r²SCAN": {"on a hop in which": "an atom of Si moves 1.95 Å", "form": "The guest lies 1.29 Å from the nearest site, which is one of Si. Site with no atom of its own within 0.7 Å: Si (1.3 Å from the guest). An atom of Si (2.3 Å from the guest) lies off the sites, or shares one.", "guest's nearest atoms' distances, Å": {"Ti": [2.22, 2.35, 2.35], "Si": [2.26, 2.59, 2.71, 2.71]}, "guest's Bader charge, e": -0.47, "guest's Bader volume, Å³": 13.4, "quanta of the guest's vibrations, meV": [37, 40, 48], "relaxation volume, Å³": 32.5, "strain energy of the fixed cell, eV": 0.28, "atoms around the guest (x y z from it, Å)": "Ti -0.48 -2.17 0.00; Si 1.81 1.35 0.00; Ti -0.65 1.10 -1.97; Ti -0.65 1.10 1.97; Si -2.53 0.55 0.00; Si 1.35 -1.44 -1.86; Si 1.35 -1.44 1.86; Si -0.52 2.99 0.00; Si -2.27 -1.16 -1.74; Si -2.27 -1.16 1.74"}, "path": {"about": "These hops can be repeated without end, with any steps between forms that differ by under 0.35 Å, which are taken to have no barrier and aren't listed. Energies here are r²SCAN's with the quicker settings, which can be 0.1 eV or more off, over form A, which is the lowest. A form with no energy wasn't fully relaxed in DFT, and its shape may be a learned potential's. A is in none of these hops, so the barrier includes their forms' height over it, and reaching them from A may cost more.", "forms": {"A": {"energy, eV": 0.0, "form": "The guest lies 0.77 Å from the nearest site, which is one of Si. Site with no atom of its own within 0.7 Å: Si (0.8 Å from the guest). An atom of Si (2.5 Å from the guest) lies off the sites, or shares one.", "guest's nearest atoms' distances, Å": {"Ti": [2.3, 2.43], "Si": [2.54, 2.71, 2.71, 2.73, 2.73, 2.96, 2.96]}}, "B": {"energy, eV": 0.07, "form": "The guest is on a site of Si, 0.69 Å from its centre. An atom of Si (2.5 Å from the guest) lies off the sites, or shares one.", "guest's nearest atoms' distances, Å": {"Ti": [2.3, 2.48], "Si": [2.51, 2.68, 2.68, 2.77, 2.77, 2.97, 2.97]}}, "C": {"energy, eV": 0.77, "form": "The guest lies 1.25 Å from the nearest site, which is one of Si. Sites with no atom of their own within 0.7 Å: Si (1.3 Å from the guest), Si (1.3 Å from the guest). An atom of Si (2.7 Å from the guest) lies off the sites, or shares one. An atom of Si (2.7 Å from the guest) lies off the sites, or shares one.", "guest's nearest atoms' distances, Å": {"Ti": [2.5, 2.5], "Si": [2.68, 2.68, 2.9, 2.9, 2.94, 2.94, 2.94, 2.94]}}}, "hops": [{"from": "B", "to": "C", "in which": "an atom of Si moves 1.59 Å and the guest moves 1.29 Å", "top, eV": 0.85}, {"from": "C", "to": "B", "in which": "an atom of Si moves 1.59 Å and the guest moves 1.29 Å", "top, eV": 0.85}]}, "notes_on_the_results": {"doubts": ["In the lowest interstitial at least one of the host's atoms has left its own site, which may take a high barrier. The values assume that such an atom stays near, though it may go off altogether and leave the guest with a vacancy.", "The fixed cell holds 0.28 eV of strain with the lowest interstitial, and in a larger one its energy would probably be lower by half of that or more.", "The fixed cell holds 0.32 eV of strain with the highest saddle, and in a larger one its energy would probably be lower by half of that or more.", "The fixed cell holds 0.28 eV of strain with the highest saddle of a further direction, and in a larger one its energy would probably be lower by half of that or more.", "The hop that limits travel within the (0 1 0) plane has no final energy, so that barrier is rougher.", "At a limiting saddle it's mostly the host's atoms that move, so its prefactor assumes a quantum of 20 meV for them.", "The barrier of a further direction rests on a hop that DFT checked only by single points, as no descent from a saddle confirmed it. No path was found without that hop.", "The barrier of a further direction rests on a hop that DFT checked only by single points, as no descent from a saddle confirmed it. Without that hop the quicker settings give 1.12 eV, in place of 0.97."]}, "run_times": ["a perfect crystal, relaxed in r²SCAN in VASP, 4 runs (2 to 6 atoms): 74 to 1,802 s each on 32 vCPUs (AMD EPYC, Intel Xeon).", "a perfect crystal, relaxed in PBEsol in VASP, 3 runs (2 to 6 atoms): 35 to 1,110 s each on 32 vCPUs (AMD EPYC).", "a perfect crystal, relaxed in RPBE in VASP, 3 runs (2 to 6 atoms): 33 to 1,062 s each on 32 vCPUs (AMD EPYC, Intel Xeon).", "a perfect crystal, relaxed in r²SCAN+rVV10 in VASP, 3 runs (2 to 6 atoms): 77 to 1,292 s each on 32 vCPUs (AMD EPYC, Intel Xeon).", "a reference gas, relaxed in r²SCAN in VASP, with its vibrations (1 atoms): 55 s on 16 vCPUs (AMD EPYC).", "a reference gas, relaxed in PBEsol in VASP, with its vibrations (1 atoms): 25 s on 16 vCPUs (Intel Xeon).", "a reference gas, relaxed in RPBE in VASP, with its vibrations (1 atoms): 31 s on 16 vCPUs (AMD EPYC).", "a reference gas, relaxed in r²SCAN+rVV10 in VASP, with its vibrations (1 atoms): 80 s on 16 vCPUs (Intel Xeon).", "single points in r²SCAN and r²SCAN+rVV10 in VASP, with Bader charges by critic2, and r²SCAN's levels on the fine mesh, 7 runs (120 to 121 atoms): 3,893 to 8,638 s each on 32 vCPUs (AMD EPYC, Intel Xeon).", "a PBEsol single point in VASP, on the coarse mesh, 7 runs (120 to 121 atoms): 720 to 1,271 s each on 16 vCPUs (AMD EPYC, Intel Xeon).", "a RPBE single point in VASP, on the coarse mesh, 7 runs (120 to 121 atoms): 648 to 1,466 s each on 16 vCPUs (AMD EPYC, Intel Xeon).", "a search for forms and paths with the learned potential PET-OMat-S 1.0, which only proposes structures (121 atoms): 766 s on 8 vCPUs (AMD EPYC).", "a search for forms and paths with the learned potential PET-MAD-S 1.6, which only proposes structures (121 atoms): 993 s on 8 vCPUs (Intel Xeon).", "the choice of the next runs, with any further paths from the learned potential PET-OMat-S 1.0, 19 runs: 2 to 322 s each on 4 vCPUs (AMD EPYC, Intel Xeon).", "a r²SCAN single point in VASP, to screen a proposed structure, 121 runs (121 atoms): 472 to 1,479 s each on 16 vCPUs (AMD EPYC, Intel Xeon).", "a r²SCAN relaxation in VASP, with the guest's force constants, 6 runs (121 atoms): 2,555 to 3,370 s each on 32 vCPUs (AMD EPYC, Intel Xeon).", "a r²SCAN search for a saddle in VASP, with the guest's force constants and a descent to its ends, 10 runs (121 atoms): 1,570 to 15,314 s each on 32 vCPUs (AMD EPYC, Intel Xeon).", "a r²SCAN search for a saddle in VASP, from an elastic band, with the guest's force constants and a descent to its ends, 2 runs (121 atoms): 6,947 to 19,756 s each on 32 vCPUs (AMD EPYC, Intel Xeon).", "PBEsol single points in VASP, with and without spin, 2 runs (121 atoms): 1,742 to 2,630 s each on 16 vCPUs (AMD EPYC)."]}